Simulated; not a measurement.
{"formula": "Mn4NiAl5", "space_group": "P4/mmm", "property": "Bader charges", "method": {"name": "r²SCAN, with Bader's analysis of the density", "program": "our DFT code", "known_error": "In our tests on over 100 crystals, our DFT code's and VASP's mean charges of an element differed by 0.01 e in the median, and by about 0.3 e at most, in perchlorates, where our DFT code's match a calculation with all the electrons."}, "notes": ["Sites are numbered by element in the order of the structure's list, and are given only where an element's atoms differ by 0.05 e or more.", "A Bader charge is not an oxidation state: in a salt it's usually smaller, and in an alloy it also counts how the atoms share the space.", "Our own script averages the atoms' charges, and gives any maximum of the density on a bond between two like atoms of a non-metal or metalloid to those atoms.", "Electrons between the atoms, as in an electride, count as an atom's unless the density has a maximum there.", "The remaining notes are on the crystal's structure and ground state.", "r²SCAN can give a metal moments that are too large, or that the real one lacks, and can choose the wrong order.", "r²SCAN's large moments on Mn made several metals' volumes over 5% too large in our tests."], "values": {"mean_charges_e": {"Mn": -0.52, "Ni": -2.01, "Al": 0.82}, "charges_of_unlike_sites_e": {"Al1": 0.52, "Al2": 1.26, "Al3": 0.53}, "mean_basin_volumes_Å3": {"Mn": 15.7, "Ni": 18.3, "Al": 10.6}}, "structure": {"cell": {"a": 2.789, "c": 17.241}, "sites": [["Mn", "2g", 0, 0, 0.1899], ["Mn", "2g", 0, 0, 0.3968], ["Ni", "1a", 0, 0, 0], ["Al", "1d", 0.5, 0.5, 0.5], ["Al", "2h", 0.5, 0.5, 0.0868], ["Al", "2h", 0.5, 0.5, 0.2935]], "relaxed_in": "r²SCAN", "starting_structure": "a guess, made by putting other elements into another crystal's structure, and relaxing or resizing it with learned potentials"}, "ground_state": {"method": "r²SCAN", "program": "our DFT code", "energy_above_hull_meV_per_atom": 5, "magnetic_order": "antiferromagnetic"}, "run_times": {"this_property": ["Our DFT code, r²SCAN single point with Bader charges (20 atoms, 338 k-points, spin-polarised): 40 s on 16 vCPUs (AMD EPYC)."]}}